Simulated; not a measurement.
{"formula": "ZnGaCl4", "space_group": "P-1", "property": "effective masses", "method": {"name": "r²SCAN+rVV10 without spin–orbit coupling or phonons, as the bare bands' conductivity masses, averaged over each edge's carriers at 300 K", "program": "The DFT code and BoltzTraP2 26.3.1", "known_error": "We have no test on bands as narrow as its holes', whose masses depend strongly on the functional, and whose real carriers often hop as small polarons, while in our tests the electrons' masses of 12 semiconductors were 8% off HSE06's."}, "notes": ["A carrier's mass is the harmonic mean over directions.", "The distance to the next band is the least at one k-point, among the states within 0.1 eV of the edge.", "Coordinates of k are in the reciprocal axes of the conventional cell.", "The remaining notes are on the crystal's structure and ground state.", "The gap of a halide in r²SCAN+rVV10 is typically 25 to 35% too narrow, by our tests."], "values": {"electron_mass_mₑ": 1.1, "electron_masses_by_direction_mₑ": {"at 17° from the normal to the bc plane": 0.71, "at 12° from b": 0.73, "normal to the ab plane": 19}, "electron_mass_within_layers_mₑ": 0.72, "electron_density_of_states_mass_mₑ": 1.8, "effective_density_of_conduction_states_at_300_K_per_cm3": 5.8e+19, "conduction_bottom_at": "zone-boundary point k = (0, 0, 0.5)", "distance_to_the_next_conduction_band_eV": 0.29, "hole_mass_mₑ": 6.4, "hole_masses_by_direction_mₑ": {"at 6° from [011]": 3.8, "at 2° from the normal to the bc plane": 8.0, "at 23° from [01−1]": 13}, "hole_mass_within_layers_mₑ": 8.1, "hole_density_of_states_mass_mₑ": 12, "effective_density_of_valence_states_at_300_K_per_cm3": 1.1e+21, "valence_top_at": "near k = (0.36, 0.1, −0.66)", "distance_to_the_next_valence_band_eV": 1.31}, "structure": {"cell": {"a": 6.47, "b": 6.497, "c": 8.778, "alpha": 98.1, "beta": 96.71, "gamma": 120.11}, "sites": [["Zn", "2i", 0.0468, 0.0464, 0.1373], ["Ga", "2i", 0.2606, 0.5904, 0.7811], ["Cl", "2i", 0.0535, 0.3842, 0.3167], ["Cl", "2i", 0.1637, 0.2134, 0.6839], ["Cl", "2i", 0.3471, 0.6829, 0.0328], ["Cl", "2i", 0.4343, 0.1721, 0.3224]], "relaxed_in": "r²SCAN+rVV10", "starting_structure": "a guess, made by putting other elements into another crystal's structure, and relaxing or resizing it with learned potentials"}, "ground_state": {"method": "r²SCAN+rVV10", "program": "dft", "energy_above_hull_meV_per_atom": 80, "magnetic_order": "none"}, "run_times": {"this_property": ["r²SCAN+rVV10 single point with band energies, 5 runs (12 atoms, 32 k-points): from 8 s (bands at 99 k-points) to 22 s (bands at 320 k-points) on 16 vCPUs (Intel Xeon), summing to 74 s.", "r²SCAN+rVV10 single point with band energies (12 atoms, 32 k-points, bands at 1 k-point): 11 s on 4 vCPUs (Intel Xeon).", "BoltzTraP2, band interpolation and Boltzmann transport (12 atoms, 3 bands, 625 irreducible k-points): 6 s on 4 vCPUs (AMD EPYC).", "Together these used 21 vCPU-minutes."]}}